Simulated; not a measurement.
{"material": "P6₃/mmc SrCuAs(10-10) on Fddd BaAu₂P₄(001)", "family": "junctions of semiconductors and insulators", "design": {"substrate": "BaAu2P4", "film": "SrCuAs", "fit": 1}, "method": "One abrupt interface between two stoichiometric slabs in vacuum, at 0 K, with the film strained to the substrate. Indices are on the axes of each space group's standard setting. Each crystal was relaxed beforehand in r²SCAN+rVV10 in VASP. The learned potential PET-MAD ranked its faces and endings, and with D3 chose the arrangement, and but for magnetic metals and some other magnets set the film's thinning and inner displacements and each slab's far face, which DFT holds as they are. r²SCAN+rVV10 in our DFT code (PAW, 480 eV, dipole correction) relaxed up to 6 Å on each side of the interface, and the same atoms of each slab alone, for up to three pairs of endings. The values are those of the pair with the highest work of separation less the cost of its two cuts, which is the potential's less what the bare slabs gain in DFT. A further search with PET-MAD and D3 then tried BaAu₂P₄(001) with another cut, which needs a doubled cell. Its best pair of endings was relaxed in the same way, with its next if that was within 0.5 J/m², unless the potential put them over 1.5 J/m² behind the first search's best. They're ranked against single points of the first search's leading pair on that build, whose relaxed bare film they use where they share it. In that ranking the cuts' costs are from the bare slabs' DFT energies, with the potential's allowance for one face of a slab having relaxed more than the other. Any lead of under 0.4 J/m² then counts as a tie. Band edges are those of the unstrained bulk crystals in HSE06, plus any spin–orbit shift, lined up by the atoms' potentials in each slab's middle, and followed to the interface along any field there. The spin–orbit shifts of SrCuAs are HSE06's own, on that build. They're how far the whole zone's edges move, against the mean potential, when the coupling is turned on. The spin–orbit shifts of BaAu₂P₄ are from r²SCAN in VASP.", "check_against_measurements": {"summary": "The valence offsets were compared with published measurements on 103 pairs, whatever face was measured, and the conduction offsets on 40, many of them derived from measured gaps. They were 0.91 and 0.93 eV off (root mean square). Half of the valence offsets were within 0.38 eV, but 19 missed by over 1 eV, and the worst by 3.9 eV. Sorted afterwards, those with a face that is said to be made neutral by a partly filled plane, or with a warning of a field, did no better than predicting no change, and those with a gap of over 6 eV were about 1.2 eV off. The work and the dipole are unchecked. About a fifth of the library was added after this comparison: most of its magnets, ordered alloys and semimetals, every crystal of over 24 atoms, and those with Pr, Nd or a noble gas.", "properties": {"valence offset": {"bar": "missed, with a mean error in a change of 0.92 eV, against a bar of 0.35 and 1.76 for predicting no change", "least_change_taken_as_resolved": "0.95 eV"}, "conduction offset": {"bar": "missed, with a mean error in a change of 0.70 eV, against a bar of 0.35 and 1.42 for predicting no change", "least_change_taken_as_resolved": "0.95 eV"}}}, "known_limit": "Our DFT code often warns that a k-mesh, which is shifted off Γ, lacks the crystal's symmetry. For 107 bulk crystals with that warning, the HSE06 gaps were within 0.1 eV of VASP's. Its effect on the slabs is untested.", "warnings": ["Nothing tests how far the two crystals would react in time, or whether this interface could be grown. Other faces, endings or oxygen contents can give very different values."], "caution": "Some of these results are doubtful; see the notes after them.", "substrate": {"formula": "BaAu2P4", "space_group": "Fddd", "lattice_lengths_A": [6.518, 8.895, 21.862], "face": "(001)", "cells_in_the_ending": 1, "outer_planes_before_relaxing": "AuP₂, Ba at 1.9 Å", "on_the_relaxed_bare_face": "each element's outermost atom lies at a depth of 0.0 Å for P, 0.2 Å for Au and 1.9 Å for Ba", "hse06_gap_eV": 0.75, "r2scan_rvv10_gap_without_spin_orbit_coupling_eV": 0.48, "spin_orbit_coupling_included": true, "bare_ionisation_energy_eV": 5.21, "bare_electron_affinity_eV": 4.45}, "film": {"formula": "SrCuAs", "space_group": "P6_3/mmc", "lattice_lengths_A": [4.242, 4.242, 8.512], "face": "(10-10)", "cells_in_the_ending": 1, "outer_planes_before_relaxing": "Cu, As at 1.2 Å, Sr₂ at 2.4 Å", "on_the_relaxed_bare_face": "each element's outermost atom lies at a depth of 0.0 Å for Cu, 0.8 Å for As and 2.0 Å for Sr", "note": "The lattice lengths are the unstrained crystal's, and the bare levels the strained film's.", "hse06_gap_eV": 0.5, "r2scan_rvv10_gap_without_spin_orbit_coupling_eV": 0.11, "spin_orbit_coupling_included": true, "bare_ionisation_energy_eV": 3.62, "bare_electron_affinity_eV": 3.12}, "fit": "3 cells of SrCuAs(10-10) on 4 of BaAu₂P₄(001), with [0001] along [010], in 115.9 Å² and 248 atoms; the film is strained by +4.5% and +2.4% in the plane and −1.5% along its normal", "values": {"valence_offset_eV": 0.8, "conduction_offset_eV": 0.55, "work_of_separation_J_per_m2": 1.2, "shortest_distance_across_A": 2.19, "interface_dipole_eV": -0.78, "alignment": "a broken gap (type III), with the lower conduction edge in BaAu₂P₄ and the higher valence edge in SrCuAs"}, "standard_errors": {"work_of_separation_J_per_m2": 0.26, "valence_offset_eV": 0.21, "conduction_offset_eV": 0.21, "interface_dipole_eV": 1.16, "shortest_distance_across_A": 0.01}, "definitions": {"valence_offset_eV": "The film's valence edge less the substrate's.", "conduction_offset_eV": "The film's conduction edge less the substrate's.", "work_of_separation_J_per_m2": "The energy to part the interface into two relaxed slabs, with the film still strained.", "shortest_distance_across_A": "The shortest distance between an atom of the substrate and one of the film.", "interface_dipole_eV": "How far joining raises the film's levels against the substrate's, from where a common vacuum level puts them.", "standard_errors": "Rough allowances for tied endings, a field in a slab, charge in r²SCAN's bands or a semimetal's gap on the k-mesh. They aren't statistical, and leave out the method's own error."}, "search": ["the learned potential PET-MAD, with D3's dispersion, relaxed 32 placings in its first search and 32 more in its further one, and has a work of separation of 1.28 J/m² for the reported placing", "BaAu₂P₄ ends, before relaxing and in one cell of its face, in AuP₂, Ba at 1.9 Å", "SrCuAs ends, before relaxing and in one cell of its face, in Cu, As at 1.2 Å, Sr₂ at 2.4 Å"], "other_endings": ["in the same functional, on the later build, with BaAu₂P₄ ending in Ba, Au₂P₄ at 1.8 Å (in 2 cells of its face), which ranks 0.10 J/m² behind: valence offset +0.66 eV, conduction offset +0.40 eV, dipole +1.51 eV and work of separation 0.69 J/m², with a bare ionisation energy of 2.77 eV for BaAu₂P₄ and Cu–P nearest across (its joined cell's furthest atom, of Cu, moved 2.44 Å; less sure, for charge in r²SCAN's own bands, a rearranged joined cell and the start of a reaction or of mixing)"], "bonding": "shortest distance across 2.19 Å (Cu–P, the film's atom first); contacts within 1.17 times their covalent radii and 0.7 Å of both atoms' shortest: Cu–P 5.2 per nm² at 2.19–2.57 Å, As–P 1.7 per nm² at 2.37–2.63 Å, Cu–Au 1.7 per nm² at 2.54 Å, Sr–P 4.3 per nm² at 2.93–3.36 Å, Sr–Au 4.3 per nm² at 3.19–3.85 Å", "structure": {"cell_A": [[7.175, 5.257, 0.0], [-7.705, 10.515, 0.0], [0.0, 0.0, 64.0]], "symbols": "Au P P Ba P P Au Au P P Ba P P Au Au P P Ba P P Au Au P P Ba P P Au Au P P Ba P P Au Au P P Ba P P Au Au P P Ba P P Au Au P P Ba P P Au Au P P Ba P P Au Au P P Ba P P Au Au P P Ba P P Au Au P P Ba P P Au Au P P Ba P P Au Au P P Ba P P Au Au P P Ba P P Au Au P P Ba P P Au Au P P Ba P P Au Au P P Ba P P Au Au P P Ba P P Au Au P P Ba P P Au Cu As Sr Sr Cu As Cu As Sr Sr Cu As Cu As Sr Sr Cu As Cu As Sr Sr Cu As Cu As Sr Sr Cu As Cu As Sr Sr As Cu Cu As Sr Sr Cu As Cu As Sr Sr Cu As Cu As Sr Sr Cu As Cu As Sr Sr Cu As Cu As Sr Sr Cu As Cu As Sr Sr As Cu Cu As Sr Sr Cu As Cu As Sr Sr Cu As Cu As Sr Sr Cu As Cu As Sr Sr Cu As Cu As Sr Sr Cu As Cu As Sr Sr As Cu", "substrate_atoms": 140, "positions_from_the_learned_potential_A": [[-2.18, 10.5, 7.69], [-2.02, 8.18, 7.87], [1.53, 7.56, 7.89], [-1.08, 5.25, 9.48], [1.9, 6.97, 11.24], [-2.42, 8.81, 11.24], [-0.26, 7.89, 11.39], [0.57, 10.51, 13.09], [-3.26, 6.18, 13.27], [2.73, 9.59, 13.27], [-0.26, 7.89, 14.98], [2.26, 10.23, 16.7], [-2.79, 5.54, 16.7], [2.49, 7.89, 16.88], [-0.26, 7.89, 18.56], [-0.04, 5.54, 18.74], [-0.49, 10.23, 18.74], [-3.02, 7.89, 20.45], [-0.03, 9.59, 22.16], [-0.5, 6.18, 22.16], [1.66, 5.26, 22.34], [-3.02, 7.89, 24.02], [0.33, 8.81, 24.2], [-0.86, 6.96, 24.2], [-3.85, 5.26, 25.92], [-1.32, 7.6, 27.63], [0.79, 8.17, 27.63], [-1.1, 5.26, 27.81], [-2.31, 10.56, 29.47], [-1.94, 8.26, 29.62], [1.42, 7.53, 29.66], [0.24, 9.91, 31.52], [1.12, 7.31, 33.48], [-3.3, 8.69, 33.28], [-1.13, 7.98, 33.94], [-7.69, 10.5, 7.69], [-0.36, 13.44, 7.87], [-3.98, 7.56, 7.89], [0.58, 10.51, 9.48], [-3.61, 6.97, 11.24], [-0.76, 14.07, 11.24], [-5.78, 7.89, 11.39], [-4.95, 10.51, 13.09], [-1.6, 11.44, 13.27], [-2.78, 9.59, 13.27], [1.4, 13.14, 14.98], [-3.25, 10.23, 16.7], [-1.13, 10.8, 16.7], [-3.02, 7.89, 16.88], [1.4, 13.14, 18.56], [1.62, 10.8, 18.74], [-6.01, 10.23, 18.74], [-1.36, 13.14, 20.45], [-5.54, 9.59, 22.16], [1.16, 11.44, 22.16], [3.32, 10.51, 22.34], [-1.36, 13.14, 24.02], [-5.19, 8.81, 24.2], [0.81, 12.22, 24.2], [-2.19, 10.51, 25.92], [0.34, 12.86, 27.63], [-4.72, 8.17, 27.63], [0.57, 10.51, 27.81], [-0.54, 15.74, 29.48], [-0.39, 13.45, 29.63], [-3.96, 7.49, 29.63], [-4.91, 10.8, 31.61], [-4.29, 7.22, 31.98], [-1.27, 13.68, 33.33], [0.49, 13.07, 31.83], [1.67, 5.25, 7.69], [1.83, 2.93, 7.87], [-2.32, 12.82, 7.89], [-4.94, 10.51, 9.48], [-1.95, 12.22, 11.24], [1.43, 3.55, 11.24], [-4.11, 13.14, 11.39], [4.42, 5.26, 13.09], [0.59, 0.92, 13.27], [-1.12, 14.85, 13.27], [-4.12, 13.14, 14.98], [6.12, 4.97, 16.7], [-6.65, 10.8, 16.7], [-1.36, 13.14, 16.88], [-4.12, 13.14, 18.56], [-3.89, 10.8, 18.74], [3.36, 4.97, 18.74], [0.83, 2.63, 20.45], [3.83, 4.33, 22.16], [-4.36, 11.44, 22.16], [-2.19, 10.51, 22.34], [0.83, 2.63, 24.02], [4.18, 3.55, 24.2], [-4.71, 12.22, 24.2], [0.0, 0.0, 25.92], [2.53, 2.34, 27.63], [-3.06, 13.43, 27.63], [-4.95, 10.51, 27.81], [1.62, 5.23, 29.47], [1.89, 2.93, 29.67], [-2.49, 12.88, 29.67], [3.99, 4.76, 31.74], [-2.8, 12.24, 33.82], [0.61, 3.76, 33.71], [2.77, 2.79, 33.9], [-3.84, 5.25, 7.69], [3.49, 8.18, 7.87], [-0.13, 2.3, 7.89], [4.43, 5.25, 9.48], [0.24, 1.71, 11.24], [3.09, 8.81, 11.24], [-1.92, 2.63, 11.39], [-1.1, 5.26, 13.09], [2.25, 6.18, 13.27], [1.07, 4.33, 13.27], [5.25, 7.89, 14.98], [0.6, 4.97, 16.7], [2.72, 5.54, 16.7], [0.83, 2.63, 16.88], [5.25, 7.89, 18.56], [5.48, 5.54, 18.74], [-2.15, 4.97, 18.74], [2.49, 7.89, 20.45], [-1.69, 4.33, 22.16], [5.01, 6.18, 22.16], [7.17, 5.26, 22.34], [2.49, 7.89, 24.02], [-1.34, 3.55, 24.2], [4.66, 6.96, 24.2], [1.66, 5.26, 25.92], [4.19, 7.6, 27.63], [-0.87, 2.91, 27.63], [4.42, 5.26, 27.81], [3.33, 10.46, 29.45], [3.51, 8.19, 29.62], [-0.18, 2.25, 29.57], [-1.03, 5.73, 31.54], [-0.64, 2.07, 33.2], [2.5, 9.04, 33.42], [5.25, 7.74, 31.2], [1.62, 4.39, 56.31], [2.91, 2.64, 55.54], [3.43, 5.72, 54.28], [-0.18, 3.07, 54.28], [0.34, 6.15, 53.13], [3.93, 8.77, 53.22], [5.21, 7.02, 51.97], [1.63, 4.39, 51.95], [4.71, 3.96, 50.75], [1.12, 1.33, 50.75], [1.63, 4.39, 49.54], [5.22, 7.02, 49.54], [6.5, 5.27, 48.35], [2.91, 2.64, 48.35], [3.42, 5.71, 47.13], [-0.16, 3.08, 47.13], [0.34, 6.15, 45.92], [3.93, 8.78, 45.92], [5.22, 7.02, 44.73], [1.63, 4.39, 44.73], [4.71, 3.96, 43.51], [1.12, 1.33, 43.52], [1.63, 4.39, 42.3], [5.22, 7.02, 42.3], [6.5, 5.27, 41.11], [2.91, 2.64, 41.11], [3.4, 5.7, 39.9], [-0.14, 3.12, 39.91], [0.33, 6.15, 38.65], [3.95, 8.81, 38.68], [5.26, 7.06, 37.66], [1.64, 4.4, 37.55], [4.72, 3.78, 36.3], [1.12, 1.46, 36.29], [5.13, 6.68, 35.34], [6.64, 5.27, 34.02], [-0.94, 7.9, 56.31], [0.34, 6.15, 55.54], [0.87, 9.22, 54.28], [-2.75, 6.57, 54.28], [-2.23, 9.65, 53.13], [1.36, 12.28, 53.22], [2.65, 10.53, 51.97], [-0.94, 7.9, 51.95], [2.14, 7.46, 50.75], [-1.45, 4.83, 50.75], [-0.94, 7.9, 49.54], [2.65, 10.53, 49.54], [3.93, 8.77, 48.35], [0.34, 6.15, 48.35], [0.85, 9.22, 47.13], [-2.73, 6.58, 47.13], [-2.22, 9.65, 45.92], [1.36, 12.28, 45.92], [2.65, 10.53, 44.73], [-0.94, 7.9, 44.73], [2.14, 7.46, 43.51], [-1.45, 4.83, 43.52], [-0.94, 7.9, 42.3], [2.65, 10.53, 42.3], [3.93, 8.77, 41.11], [0.34, 6.15, 41.11], [0.83, 9.21, 39.87], [-2.72, 6.58, 39.87], [-2.2, 9.64, 38.69], [1.35, 12.27, 38.66], [2.6, 10.48, 37.52], [-0.95, 7.89, 37.48], [2.12, 7.48, 36.24], [-1.35, 4.82, 36.06], [2.35, 10.62, 35.16], [4.42, 8.05, 33.6], [-3.51, 11.4, 56.31], [-2.23, 9.65, 55.54], [-1.7, 12.73, 54.28], [-5.31, 10.08, 54.28], [2.91, 2.64, 53.13], [6.5, 5.27, 53.22], [0.08, 14.03, 51.97], [-3.51, 11.4, 51.95], [-0.43, 10.97, 50.75], [-4.02, 8.34, 50.75], [-3.51, 11.4, 49.54], [0.08, 14.03, 49.54], [1.36, 12.28, 48.35], [-2.22, 9.65, 48.35], [-1.71, 12.72, 47.13], [-5.3, 10.09, 47.13], [2.91, 2.64, 45.92], [6.5, 5.27, 45.92], [0.08, 14.03, 44.73], [-3.51, 11.4, 44.73], [-0.43, 10.97, 43.51], [-4.02, 8.34, 43.52], [-3.51, 11.4, 42.3], [0.08, 14.03, 42.3], [1.36, 12.28, 41.11], [-2.22, 9.65, 41.11], [-1.73, 12.69, 39.91], [-5.29, 10.09, 39.91], [2.9, 2.64, 38.71], [6.5, 5.26, 38.72], [0.03, 14.01, 37.59], [-3.54, 11.38, 37.58], [-0.65, 11.07, 36.05], [-3.87, 8.37, 36.34], [0.29, 14.17, 35.24], [-5.41, 7.4, 34.04]], "relaxed_positions_A": [[-2.18, 10.5, 7.69], [-2.02, 8.18, 7.87], [1.53, 7.56, 7.89], [-1.08, 5.25, 9.48], [1.9, 6.97, 11.24], [-2.42, 8.81, 11.24], [-0.26, 7.89, 11.39], [0.57, 10.51, 13.09], [-3.26, 6.18, 13.27], [2.73, 9.59, 13.27], [-0.26, 7.89, 14.98], [2.26, 10.23, 16.7], [-2.79, 5.54, 16.7], [2.49, 7.89, 16.88], [-0.26, 7.89, 18.56], [-0.04, 5.54, 18.74], [-0.49, 10.23, 18.74], [-3.02, 7.89, 20.45], [-0.03, 9.59, 22.16], [-0.5, 6.18, 22.16], [1.66, 5.26, 22.34], [-3.02, 7.89, 24.02], [0.33, 8.81, 24.2], [-0.86, 6.96, 24.2], [-3.85, 5.26, 25.92], [-1.32, 7.6, 27.63], [0.79, 8.17, 27.63], [-1.1, 5.26, 27.81], [-2.3, 10.56, 29.52], [-1.93, 8.24, 29.64], [1.4, 7.53, 29.67], [0.28, 9.89, 31.57], [1.2, 7.3, 33.46], [-3.3, 8.63, 33.38], [-1.08, 7.97, 33.94], [-7.69, 10.5, 7.69], [-0.36, 13.44, 7.87], [-3.98, 7.56, 7.89], [0.58, 10.51, 9.48], [-3.61, 6.97, 11.24], [-0.76, 14.07, 11.24], [-5.78, 7.89, 11.39], [-4.95, 10.51, 13.09], [-1.6, 11.44, 13.27], [-2.78, 9.59, 13.27], [1.4, 13.14, 14.98], [-3.25, 10.23, 16.7], [-1.13, 10.8, 16.7], [-3.02, 7.89, 16.88], [1.4, 13.14, 18.56], [1.62, 10.8, 18.74], [-6.01, 10.23, 18.74], [-1.36, 13.14, 20.45], [-5.54, 9.59, 22.16], [1.16, 11.44, 22.16], [3.32, 10.51, 22.34], [-1.36, 13.14, 24.02], [-5.19, 8.81, 24.2], [0.81, 12.22, 24.2], [-2.19, 10.51, 25.92], [0.34, 12.86, 27.63], [-4.72, 8.17, 27.63], [0.57, 10.51, 27.81], [-0.56, 15.73, 29.51], [-0.38, 13.43, 29.66], [-3.97, 7.54, 29.64], [-4.97, 10.72, 31.7], [-4.27, 7.17, 32.09], [-1.35, 13.71, 33.26], [0.53, 13.03, 31.89], [1.67, 5.25, 7.69], [1.83, 2.93, 7.87], [-2.32, 12.82, 7.89], [-4.94, 10.51, 9.48], [-1.95, 12.22, 11.24], [1.43, 3.55, 11.24], [-4.11, 13.14, 11.39], [4.42, 5.26, 13.09], [0.59, 0.92, 13.27], [-1.12, 14.85, 13.27], [-4.12, 13.14, 14.98], [6.12, 4.97, 16.7], [-6.65, 10.8, 16.7], [-1.36, 13.14, 16.88], [-4.12, 13.14, 18.56], [-3.89, 10.8, 18.74], [3.36, 4.97, 18.74], [0.83, 2.63, 20.45], [3.83, 4.33, 22.16], [-4.36, 11.44, 22.16], [-2.19, 10.51, 22.34], [0.83, 2.63, 24.02], [4.18, 3.55, 24.2], [-4.71, 12.22, 24.2], [0.0, 0.0, 25.92], [2.53, 2.34, 27.63], [-3.06, 13.43, 27.63], [-4.95, 10.51, 27.81], [1.62, 5.22, 29.5], [1.91, 2.9, 29.7], [-2.51, 12.9, 29.71], [3.88, 4.87, 31.89], [-2.83, 12.24, 33.79], [0.56, 3.75, 33.72], [2.72, 2.79, 33.94], [-3.84, 5.25, 7.69], [3.49, 8.18, 7.87], [-0.13, 2.3, 7.89], [4.43, 5.25, 9.48], [0.24, 1.71, 11.24], [3.09, 8.81, 11.24], [-1.92, 2.63, 11.39], [-1.1, 5.26, 13.09], [2.25, 6.18, 13.27], [1.07, 4.33, 13.27], [5.25, 7.89, 14.98], [0.6, 4.97, 16.7], [2.72, 5.54, 16.7], [0.83, 2.63, 16.88], [5.25, 7.89, 18.56], [5.48, 5.54, 18.74], [-2.15, 4.97, 18.74], [2.49, 7.89, 20.45], [-1.69, 4.33, 22.16], [5.01, 6.18, 22.16], [7.17, 5.26, 22.34], [2.49, 7.89, 24.02], [-1.34, 3.55, 24.2], [4.66, 6.96, 24.2], [1.66, 5.26, 25.92], [4.19, 7.6, 27.63], [-0.87, 2.91, 27.63], [4.42, 5.26, 27.81], [3.3, 10.48, 29.48], [3.5, 8.17, 29.64], [-0.17, 2.27, 29.59], [-1.08, 5.69, 31.59], [-0.61, 2.01, 33.19], [2.57, 9.08, 33.42], [5.23, 7.74, 31.21], [1.63, 4.39, 56.37], [2.92, 2.64, 55.6], [3.44, 5.71, 54.34], [-0.17, 3.07, 54.34], [0.35, 6.14, 53.18], [3.94, 8.77, 53.27], [5.22, 7.02, 52.02], [1.63, 4.39, 52.01], [4.71, 3.95, 50.81], [1.13, 1.32, 50.81], [1.64, 4.39, 49.59], [5.22, 7.02, 49.59], [6.51, 5.27, 48.4], [2.92, 2.64, 48.4], [3.43, 5.71, 47.19], [-0.16, 3.08, 47.19], [0.35, 6.14, 45.97], [3.94, 8.77, 45.97], [5.22, 7.02, 44.78], [1.64, 4.39, 44.78], [4.71, 3.95, 43.57], [1.13, 1.32, 43.57], [1.64, 4.39, 42.36], [5.22, 7.02, 42.36], [6.51, 5.27, 41.17], [2.92, 2.64, 41.17], [3.4, 5.69, 39.93], [-0.14, 3.12, 39.96], [0.34, 6.15, 38.7], [3.95, 8.79, 38.73], [5.25, 7.04, 37.72], [1.63, 4.39, 37.57], [4.71, 3.75, 36.33], [1.13, 1.44, 36.35], [5.15, 6.65, 35.4], [6.64, 5.24, 34.09], [-0.94, 7.9, 56.37], [0.35, 6.14, 55.6], [0.87, 9.22, 54.34], [-2.74, 6.57, 54.34], [-2.22, 9.65, 53.18], [1.37, 12.27, 53.27], [2.65, 10.53, 52.02], [-0.93, 7.9, 52.01], [2.15, 7.46, 50.81], [-1.44, 4.83, 50.81], [-0.93, 7.89, 49.59], [2.65, 10.52, 49.59], [3.94, 8.77, 48.4], [0.35, 6.14, 48.4], [0.86, 9.21, 47.19], [-2.72, 6.58, 47.19], [-2.22, 9.65, 45.97], [1.37, 12.28, 45.97], [2.65, 10.52, 44.78], [-0.93, 7.9, 44.78], [2.15, 7.46, 43.57], [-1.44, 4.83, 43.57], [-0.93, 7.89, 42.36], [2.65, 10.52, 42.36], [3.94, 8.77, 41.17], [0.35, 6.14, 41.17], [0.84, 9.2, 39.9], [-2.71, 6.57, 39.91], [-2.2, 9.64, 38.74], [1.37, 12.28, 38.72], [2.62, 10.48, 37.57], [-0.94, 7.89, 37.51], [2.11, 7.45, 36.24], [-1.37, 4.8, 36.12], [2.33, 10.6, 35.23], [4.46, 8.0, 33.62], [-3.51, 11.4, 56.37], [-2.22, 9.65, 55.6], [-1.7, 12.72, 54.34], [-5.31, 10.08, 54.34], [2.92, 2.64, 53.18], [6.51, 5.26, 53.27], [0.09, 14.03, 52.02], [-3.5, 11.4, 52.01], [-0.42, 10.96, 50.81], [-4.01, 8.33, 50.81], [-3.5, 11.4, 49.59], [0.09, 14.03, 49.59], [1.37, 12.28, 48.4], [-2.22, 9.65, 48.4], [-1.71, 12.72, 47.19], [-5.29, 10.08, 47.19], [2.92, 2.64, 45.97], [6.51, 5.27, 45.97], [0.09, 14.03, 44.78], [-3.5, 11.4, 44.78], [-0.42, 10.96, 43.57], [-4.01, 8.33, 43.57], [-3.5, 11.4, 42.36], [0.09, 14.03, 42.36], [1.37, 12.28, 41.17], [-2.22, 9.65, 41.17], [-1.73, 12.68, 39.95], [-5.29, 10.09, 39.95], [2.9, 2.64, 38.75], [6.5, 5.25, 38.78], [0.05, 14.03, 37.65], [-3.53, 11.37, 37.61], [-0.67, 11.04, 36.06], [-3.87, 8.38, 36.39], [0.27, 14.13, 35.29], [-5.43, 7.37, 34.09]], "largest_force_eV_per_A": 0.025}, "notes_on_the_results": {"warnings": ["The slab of BaAu₂P₄ carries a field, by which its levels are put 0.36 eV lower at the interface than in its middle. The values are less sure for that.", "Alone, the slab of BaAu₂P₄ has states deep in its gap, as a face that isn't fully reconstructed does. Its bare levels, the dipole and the work may therefore be far from a real surface's, and so may the line-up where the crystals hardly bond.", "In the slab of SrCuAs, the elements' potentials have shifted from the bulk's by amounts that differ by 0.36 eV, and their mean places its edges.", "In r²SCAN's narrower gaps the two crystals' bands overlap, so charge that passes between them may make the offsets too small.", "The joined cell has rearranged, moving an atom of Au in BaAu₂P₄ by 2.1 Å, and another search could end elsewhere.", "The crystals have begun to react or mix, and the values include that. These atoms have lost at least half of their shortest bonds to their own crystal, and are bonded to the other: 1 P of BaAu₂P₄ (from Au to Cu) and 1 Cu of SrCuAs (from As to P).", "Alone, the slab of BaAu₂P₄ has rearranged, moving an atom of Au by 2.0 Å, much as in the joined cell. Its bare levels are that slab's, and the work is measured against it.", "Another arrangement ties with the reported one, so its values could have come first.", "The comparison with measurements had no search of the whole zone, and took every spin–orbit shift from r²SCAN, so it doesn't test how the edges of SrCuAs are found here."]}, "run_times": ["structure search with the learned potential PET-MAD and D3 (248 atoms): 538 s on 16 vCPUs (AMD EPYC).", "r²SCAN+rVV10 potentials and edges of a bulk crystal in our DFT code, 2 runs (6 to 14 atoms): 8 to 11 s each on 16 vCPUs (AMD EPYC).", "HSE06 band edges of a bulk crystal in our DFT code, 2 runs (6 to 14 atoms): 10 to 13 s each on 16 vCPUs (AMD EPYC).", "r²SCAN+rVV10 relaxation of a slab in our DFT code, 3 runs (108 to 248 atoms): 140 to 1,225 s each on 16 vCPUs (AMD EPYC).", "r²SCAN+rVV10 single point of a slab in our DFT code (248 atoms): 365 s on 60 vCPUs (AMD EPYC).", "r²SCAN+rVV10 single point of a slab in our DFT code, 2 runs (108 to 140 atoms): 138 to 176 s each on 16 vCPUs (AMD EPYC).", "structure search with the learned potential PET-MAD and D3 (248 atoms): 403 s on 16 vCPUs (Intel Xeon).", "r²SCAN+rVV10 single point of a slab in our DFT code, 2 runs (248 atoms): 230 to 338 s each on 32 vCPUs (AMD EPYC, Intel Xeon).", "r²SCAN+rVV10 single point of a slab in our DFT code, 3 runs (108 to 140 atoms): 132 to 864 s each on 16 vCPUs (AMD EPYC, Intel Xeon).", "potentials and band edges of a bulk crystal in our DFT code, in r²SCAN+rVV10, 2 runs (6 to 14 atoms): 11 to 12 s each on 16 vCPUs (Intel Xeon).", "r²SCAN+rVV10 relaxation of a slab in our DFT code (248 atoms): 300 s on 32 vCPUs (AMD EPYC).", "r²SCAN+rVV10 relaxation of a slab in our DFT code (140 atoms): 133 s on 16 vCPUs (AMD EPYC).", "energies of bare slabs, with their faces cut and relaxed, in the learned potential PET-MAD with D3 (140 atoms): 40 s on 4 vCPUs (AMD EPYC).", "HSE06 band edges of BaAu₂P₄, at listed points and over the zone, in our DFT code (14 atoms): 24 s on 16 vCPUs (Intel Xeon).", "HSE06 band edges of SrCuAs, at listed points and over the zone, in our DFT code (6 atoms): 15 s on 16 vCPUs (AMD EPYC).", "HSE06 band edges of SrCuAs over the zone, without and with spin–orbit coupling, each started from r²SCAN, in our DFT code (6 atoms): 135 s on 16 vCPUs (Intel Xeon)."]}